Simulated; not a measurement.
{"title": "Diffusion of O through Rh, as an interstitial", "series": ["Light impurities in Rh, between the sites", "O in elemental metals, between the sites"], "method": "Plane-wave PAW DFT in VASP 6.6.1, in a neutral periodic cell of the ideal crystal, of fixed size, with no spin–orbit coupling. The supercells have no spin, though PBEsol tested the guest's main structures for a moment. The learned potentials PET-OMat-S 1.0 and PET-MAD-S 1.6 proposed structures and shaped the optimiser's steps, and give none of the values. r²SCAN relaxed them with quicker settings: a coarse 2×2×2 k-mesh, a smearing of 0.2 eV, a cutoff of 400 eV, and softer PAW datasets, some with fewer semicore shells. Those also gave the guest's force constants, by central differences with the host held still. Its final energies are single points at 500 eV, with the recommended or harder datasets, on a 5×5×5 mesh in the coarse mesh's density (Harris's energy), extrapolated from a smearing of 0.1 eV to none. For those each structure was given any symmetry that it had within 0.1 Å, and stretched to those datasets' lattice, which was relaxed at 800 eV. r²SCAN+rVV10, PBEsol and RPBE gave single points at those structures on the coarse mesh, stretched to each one's own lattice (for r²SCAN+rVV10 only to first order, by the pressure), and take r²SCAN's correction for the mesh and its force constants. Each relaxed its own gases and elements.", "search": "Between them the potentials found 8 forms and tried 43 paths. r²SCAN's runs on those that could matter numbered 3 for single points, 1 for relaxations and 1 for searches for saddles. Each new saddle that converged was followed down to its ends. Twenty random cases were searched again, harder and from another seed but with the same potentials. They gave no path that was over 0.02 eV (1%) lower. The guest may push out a host atom that stays near, but the crystal has no other defect. In a real film, grain boundaries are often much faster than the lattice.", "definitions": "A migration barrier is the highest saddle of the lowest path found on which the guest can travel without end in those directions, over its lowest form. Directions are on the conventional cell's three axes. The diffusivity is a lone interstitial's, from harmonic transition-state theory for each hop found, summed over the crystal's network of them. It counts only the guest's own vibrations, and leaves out the host's, tunnelling, recrossing, expansion, melting and changes of phase. The theory fails where a barrier is under a few kT, and an error of 0.1 eV is 0.75 decades at 400 °C. The activation energy and D₀ are those of the tangent to ln D against 1/kT. The permeability is the interstitials' steady flux times a film's thickness, with 1 bar of each named gas on one side and no guest on the other. It assumes a dilute solution, surfaces in equilibrium with the gases, and that no compound of the guest forms, so under a reactive gas it's only a coefficient, to be scaled down to the guest's real activity. A relaxation volume is the defect's swelling of the crystal at a fixed shape: the rise in the cell's pressure times its volume, over the bulk modulus for an even scaling of the perfect crystal. A free crystal's can differ much where the crystal is anisotropic or its atoms shift under pressure, and a small one even in sign. The strain energy is roughly what the even swelling would release, and hasn't been taken off.", "known_errors": "The main method was set against measurements of B, C, N or O in metals, few of which are the metals of chips: 17 activation energies were off by 11% on average (0.16 eV, at worst 0.59, and 8 too high), and their changes between hosts by 43%, with the right sign in 26 of the 27 large ones; 14 diffusivities were off by 1.3 decades on average (at worst 2.8, and 2 too high). That missed our marks for the diffusivities. Any other quantity here is unchecked. In tests, a still finer mesh moved barriers by up to 0.04 eV (3%) in eight cases, harder datasets at 600 eV by up to 0.01 eV (1%) in six, and a self-consistent density by as much in five. The fine mesh's own correction can be 0.2 eV (about 10%), so the path that the coarse one chose may not be quite the lowest. The cell's size wasn't tested. Relaxation volumes come from the coarse mesh, and were up to 12% off for five interstitials, and probably about 20% for copper's vacancy, though one doubtful test gave 50%. A hop that seemed to lie well under the highest had only one single point, which can miss its top.", "host": {"name": "Rh", "structure": "face-centred cubic", "space_group": "Fm-3m (225)", "r²SCAN lattice constants, Å": [3.806, 3.806, 3.806], "r²SCAN bulk modulus, under a uniform stretch with no relaxation, GPa": 282, "supercell": "108 sites, about 11 Å or more from their images"}, "traps": "In r²SCAN, a vacancy binds this guest by 1.54 eV. Such traps lower the effective diffusivity, but not the steady permeation by interstitials.", "values": {"migration barrier in all three dimensions, eV": {"static": {"r²SCAN": 1.53, "r²SCAN+rVV10": 1.56, "PBEsol": 1.58, "RPBE": 1.37}, "with zero-point energies": {"r²SCAN": 1.5, "r²SCAN+rVV10": 1.52, "PBEsol": 1.54, "RPBE": 1.33}}, "agreement": "r²SCAN, r²SCAN+rVV10, PBEsol and RPBE put the lowest static barrier from 1.37 to 1.58 eV, a spread of 14% of r²SCAN's value.", "diffusivity": {"log₁₀ D, with D in m²/s": {"100 °C": {"r²SCAN": -26.8, "r²SCAN+rVV10": -27.2, "PBEsol": -27.4, "RPBE": -24.6}, "400 °C": {"r²SCAN": -17.7, "r²SCAN+rVV10": -17.8, "PBEsol": -18.0, "RPBE": -16.4}, "800 °C": {"r²SCAN": -13.4, "r²SCAN+rVV10": -13.5, "PBEsol": -13.6, "RPBE": -12.6}}, "activation energy at 400 °C, eV": {"r²SCAN": 1.53, "r²SCAN+rVV10": 1.55, "PBEsol": 1.57, "RPBE": 1.36}, "log₁₀ D₀ at 400 °C, with D₀ in m²/s": {"r²SCAN": -6.2, "r²SCAN+rVV10": -6.2, "PBEsol": -6.2, "RPBE": -6.2}}, "log₁₀ of the permeability, in atoms m⁻¹ s⁻¹": {"under O₂": {"100 °C": {"r²SCAN": -17.2, "r²SCAN+rVV10": -17.5, "PBEsol": -21.5, "RPBE": -20.2}, "400 °C": {"r²SCAN": -1.5, "r²SCAN+rVV10": -1.7, "PBEsol": -4.0, "RPBE": -3.2}, "800 °C": {"r²SCAN": 5.8, "r²SCAN+rVV10": 5.7, "PBEsol": 4.3, "RPBE": 4.7}}, "under H₂O and H₂": {"100 °C": {"r²SCAN": -45.4, "r²SCAN+rVV10": -45.8, "PBEsol": -51.9, "RPBE": -46.9}, "400 °C": {"r²SCAN": -16.1, "r²SCAN+rVV10": -16.2, "PBEsol": -19.6, "RPBE": -16.9}, "800 °C": {"r²SCAN": -2.3, "r²SCAN+rVV10": -2.4, "PBEsol": -4.5, "RPBE": -2.8}}}}, "the lowest form, in r²SCAN": {"form": "The guest lies 1.65 Å from the nearest site, which is one of Rh.", "guest's nearest atoms' distances, Å": {"Rh": [1.92, 1.92, 1.92, 1.92]}, "guest's Bader charge, e": -0.85, "guest's Bader volume, Å³": 7.2, "quanta of the guest's vibrations, meV": [75, 75, 75], "relaxation volume, Å³": 12.1, "strain energy of the fixed cell, eV": 0.09, "atoms around the guest (x y z from it, Å)": "Rh -1.11 -1.11 -1.11; Rh 1.11 1.11 -1.11; Rh -1.11 1.11 1.11; Rh 1.11 -1.11 1.11; Rh -0.96 2.87 -0.96; Rh -2.87 0.96 -0.96; Rh 2.87 -0.96 -0.96; Rh 0.96 -2.87 -0.96; Rh -0.96 0.96 -2.87; Rh 0.96 -0.96 -2.87; Rh -0.96 -0.96 2.87; Rh 0.96 0.96 2.87; Rh -0.96 -2.87 0.96; Rh -2.87 -0.96 0.96; Rh 2.87 0.96 0.96; Rh 0.96 2.87 0.96"}, "the highest saddle for travel in all three dimensions, in r²SCAN": {"on a hop in which": "the guest moves 1.65 Å", "form": "The guest lies 1.58 Å from the nearest site, which is one of Rh.", "guest's nearest atoms' distances, Å": {"Rh": [1.89, 1.89, 1.89]}, "guest's Bader charge, e": -0.87, "guest's Bader volume, Å³": 7.3, "quanta of the guest's vibrations across the path, meV": [76, 76], "relaxation volume, Å³": 12.9, "strain energy of the fixed cell, eV": 0.1, "atoms around the guest (x y z from it, Å)": "Rh 0.57 0.57 -1.71; Rh -1.71 0.57 0.57; Rh 0.57 -1.71 0.57; Rh -1.46 -1.46 -1.46; Rh 0.48 0.48 2.43; Rh 2.43 0.48 0.48; Rh 0.48 2.43 0.48; Rh -1.44 2.37 -1.44; Rh 2.37 -1.44 -1.44; Rh -1.44 -1.44 2.37"}, "path": {"about": "These hops can be repeated without end, with any steps between forms that differ by under 0.35 Å, which are taken to have no barrier and aren't listed. Energies here are r²SCAN's with the quicker settings, which can be 0.1 eV or more off, over form A, which is the lowest. A form with no energy wasn't fully relaxed in DFT, and its shape may be a learned potential's.", "forms": {"A": {"energy, eV": 0.0, "form": "The guest lies 1.65 Å from the nearest site, which is one of Rh.", "guest's nearest atoms' distances, Å": {"Rh": [1.92, 1.92, 1.92, 1.92]}}, "B": {"energy, eV": null, "form": "The guest lies 1.9 Å from the nearest site, which is one of Rh.", "guest's nearest atoms' distances, Å": {"Rh": [2.06, 2.06, 2.06, 2.06, 2.06, 2.06]}}}, "hops": [{"from": "A", "to": "B", "in which": "the guest moves 1.65 Å", "top, eV": 1.42}, {"from": "B", "to": "A", "in which": "the guest moves 1.65 Å", "top, eV": 1.42}]}, "run_times": ["a perfect crystal, relaxed in r²SCAN in VASP, 3 runs (1 atoms): 52 to 137 s each on 32 vCPUs (AMD EPYC, Intel Xeon).", "a perfect crystal, relaxed in PBEsol in VASP, 2 runs (1 atoms): 45 to 50 s each on 32 vCPUs (AMD EPYC).", "a perfect crystal, relaxed in RPBE in VASP, 2 runs (1 atoms): 49 s each on 32 vCPUs (AMD EPYC).", "a perfect crystal, relaxed in r²SCAN+rVV10 in VASP, 2 runs (1 atoms): 92 to 98 s each on 32 vCPUs (AMD EPYC).", "a reference gas, relaxed in r²SCAN in VASP, with its vibrations, 3 runs (2 to 3 atoms): 197 to 478 s each on 16 vCPUs (AMD EPYC).", "a reference gas, relaxed in PBEsol in VASP, with its vibrations, 3 runs (2 to 3 atoms): 195 to 297 s each on 16 vCPUs (AMD EPYC, Intel Xeon).", "a reference gas, relaxed in RPBE in VASP, with its vibrations, 3 runs (2 to 3 atoms): 90 to 297 s each on 16 vCPUs (AMD EPYC, Intel Xeon).", "a reference gas, relaxed in r²SCAN+rVV10 in VASP, with its vibrations, 3 runs (2 to 3 atoms): 550 to 1,077 s each on 16 vCPUs (AMD EPYC).", "single points in r²SCAN and r²SCAN+rVV10 in VASP, with Bader charges by critic2, and r²SCAN's levels on the fine mesh, 3 runs (108 to 109 atoms): 3,563 to 5,229 s each on 32 vCPUs (AMD EPYC, Intel Xeon).", "a PBEsol single point in VASP, on the coarse mesh, 3 runs (108 to 109 atoms): 1,050 to 1,290 s each on 16 vCPUs (AMD EPYC).", "a RPBE single point in VASP, on the coarse mesh, 3 runs (108 to 109 atoms): 1,337 to 1,622 s each on 16 vCPUs (AMD EPYC).", "a search for forms and paths with the learned potential PET-OMat-S 1.0, which only proposes structures (109 atoms): 279 s on 8 vCPUs (AMD EPYC).", "a search for forms and paths with the learned potential PET-MAD-S 1.6, which only proposes structures (109 atoms): 468 s on 8 vCPUs (AMD EPYC).", "the choice of the next runs, with any further paths from the learned potential PET-OMat-S 1.0, 3 runs: 1 to 3 s each on 4 vCPUs (AMD EPYC).", "a r²SCAN single point in VASP, to screen a proposed structure, 3 runs (109 atoms): 975 to 1,523 s each on 16 vCPUs (AMD EPYC).", "a r²SCAN relaxation in VASP, with the guest's force constants (109 atoms): 2,468 s on 32 vCPUs (AMD EPYC).", "a r²SCAN search for a saddle in VASP, with the guest's force constants and a descent to its ends (109 atoms): 4,964 s on 32 vCPUs (AMD EPYC).", "PBEsol single points in VASP, with and without spin, 2 runs (109 atoms): 1,475 to 2,737 s each on 16 vCPUs (AMD EPYC, Intel Xeon)."]}